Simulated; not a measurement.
{"material": "amorphous Si₇₀Mg₃₀ oxide", "family": "silicate, aluminate and oxynitride glasses", "design": {"Al": 0, "Mg": 30, "Sr": 0, "La": 0, "Y": 0, "Sc": 0, "Ta": 0, "Ti": 0, "nitrogen": 0}, "nominal_atomic_percent": {"Si": 25.93, "Mg": 11.11, "O": 62.96}, "method": "One small cell of this glass, which a learned potential quenched from the melt. r²SCAN in the DFT code relaxed the atoms without spin, in a cell whose volume the potential had set, and HSE06 was run on the result. A gap lies between a cell's highest filled and lowest empty levels at Γ, so tail and defect states count. The formation energy is from the elements' crystals and O₂ and N₂ molecules, with no correction. The quench is many orders of magnitude faster than any real melt's, and the glass has no hydrogen or pores, so a deposited film may be denser or lighter. This composition may crystallise or unmix when it is really melted.", "check_against_measurements": "None of these values has been checked against measurements.", "atoms_in_the_cell": {"Mg": 9, "O": 51, "Si": 21}, "shows_crystalline_order": false, "formation_energy_ev_per_atom": -2.9, "r2scan_gap_ev": 4.313, "hse06_gap_ev": 5.412, "relaxation": {"converged": true, "steps": 6, "energy_change_ev": -0.075, "largest_force_left_ev_per_angstrom": 0.042}, "structure_from_the_learned_potential": {"cubic_cell_side_angstrom": 10.405, "positions_angstrom": {"Mg": [[0.149, 6.432, 6.805], [9.674, 9.049, 8.349], [5.727, 2.43, 0.759], [2.469, 8.35, 8.765], [10.309, 9.15, 1.656], [6.024, 1.205, 8.409], [5.738, 0.169, 3.189], [8.92, 1.163, 6.861], [3.395, 8.466, 1.747]], "O": [[9.348, 7.044, 8.255], [8.98, 0.383, 1.054], [10.314, 0.465, 3.112], [3.211, 3.944, 2.555], [1.839, 1.225, 9.107], [4.95, 3.063, 5.987], [7.107, 3.268, 4.378], [2.315, 1.722, 3.589], [0.138, 4.699, 6.089], [4.279, 7.503, 8.346], [6.775, 4.925, 6.341], [6.553, 3.813, 1.783], [0.817, 7.808, 5.212], [8.161, 6.343, 0.147], [1.177, 9.028, 7.532], [7.32, 7.641, 2.853], [3.993, 4.902, 7.572], [7.583, 0.449, 3.338], [8.336, 6.755, 5.153], [3.147, 5.741, 9.983], [3.988, 6.573, 2.774], [1.505, 3.847, 9.171], [10.027, 8.375, 10.303], [9.835, 7.453, 3.021], [6.386, 7.491, 6.812], [0.172, 2.214, 5.032], [7.231, 2.223, 6.869], [1.64, 6.454, 8.158], [8.464, 5.167, 3.076], [6.61, 8.081, 9.387], [0.343, 5.843, 10.346], [1.519, 10.323, 5.162], [3.005, 9.626, 10.403], [1.626, 8.499, 2.594], [8.832, 0.331, 8.702], [8.849, 2.649, 2.53], [4.735, 1.66, 2.406], [4.504, 1.499, 9.755], [5.767, 5.606, 9.427], [5.541, 9.871, 7.748], [4.982, 8.849, 2.88], [5.706, 6.977, 1.208], [9.901, 2.308, 10.01], [1.608, 5.933, 3.452], [2.342, 3.165, 6.333], [0.111, 2.384, 7.492], [9.551, 9.776, 6.27], [7.168, 1.747, 10.026], [5.812, 6.551, 4.403], [2.556, 1.759, 1.053], [3.545, 5.056, 4.954]], "Si": [[9.55, 6.87, 9.868], [1.613, 5.441, 9.407], [8.674, 1.21, 10.041], [0.989, 1.087, 4.194], [6.57, 3.352, 5.901], [5.744, 8.341, 8.023], [0.764, 2.431, 9.014], [7.663, 3.747, 2.903], [3.062, 0.87, 10.168], [6.805, 6.423, 5.689], [6.6, 6.727, 10.316], [8.821, 1.05, 2.587], [8.444, 6.712, 3.501], [4.294, 5.88, 8.808], [0.651, 9.281, 6.034], [5.637, 7.314, 2.877], [3.145, 5.345, 3.403], [3.247, 2.309, 2.414], [0.718, 3.26, 6.195], [3.691, 4.063, 6.211], [0.979, 7.404, 3.595]]}}, "structure_relaxed_by_dft": {"cubic_cell_side_angstrom": 10.405, "positions_angstrom": {"Mg": [[0.129, 6.424, 6.807], [9.664, 9.046, 8.37], [5.73, 2.478, 0.77], [2.499, 8.348, 8.715], [10.26, 9.148, 1.679], [6.027, 1.184, 8.451], [5.761, 0.173, 3.134], [8.886, 1.155, 6.882], [3.369, 8.5, 1.773]], "O": [[9.371, 7.057, 8.264], [8.992, 0.396, 1.056], [10.316, 0.49, 3.115], [3.209, 3.947, 2.555], [1.84, 1.226, 9.107], [4.954, 3.059, 5.936], [7.157, 3.25, 4.393], [2.35, 1.706, 3.611], [0.122, 4.684, 6.122], [4.303, 7.473, 8.385], [6.758, 4.926, 6.332], [6.534, 3.826, 1.832], [0.802, 7.815, 5.239], [8.191, 6.294, 0.148], [1.171, 9.061, 7.548], [7.322, 7.701, 2.853], [4.017, 4.886, 7.551], [7.6, 0.459, 3.32], [8.313, 6.768, 5.159], [3.157, 5.672, 9.961], [3.956, 6.603, 2.764], [1.487, 3.853, 9.083], [10.003, 8.363, 10.335], [9.828, 7.468, 3.045], [6.364, 7.496, 6.796], [0.192, 2.243, 5.006], [7.198, 2.217, 6.891], [1.654, 6.464, 8.127], [8.434, 5.203, 3.079], [6.643, 8.027, 9.395], [0.378, 5.845, 10.323], [1.511, 10.32, 5.161], [3.006, 9.631, 10.395], [1.604, 8.521, 2.62], [8.797, 0.324, 8.717], [8.859, 2.684, 2.504], [4.732, 1.666, 2.392], [4.495, 1.516, 9.771], [5.789, 5.558, 9.421], [5.533, 9.847, 7.802], [4.991, 8.854, 2.838], [5.741, 6.889, 1.221], [9.897, 2.318, 9.985], [1.596, 5.944, 3.469], [2.35, 3.167, 6.33], [0.115, 2.341, 7.466], [9.534, 9.787, 6.278], [7.166, 1.771, 10.057], [5.829, 6.526, 4.365], [2.529, 1.751, 1.069], [3.528, 5.058, 4.942]], "Si": [[9.566, 6.859, 9.868], [1.625, 5.438, 9.364], [8.671, 1.227, 10.046], [1.0, 1.098, 4.195], [6.579, 3.351, 5.896], [5.76, 8.318, 8.052], [0.757, 2.425, 8.99], [7.671, 3.77, 2.914], [3.055, 0.88, 10.172], [6.784, 6.418, 5.68], [6.634, 6.669, 10.321], [8.832, 1.084, 2.582], [8.422, 6.746, 3.512], [4.319, 5.841, 8.807], [0.639, 9.3, 6.054], [5.643, 7.313, 2.857], [3.137, 5.358, 3.397], [3.247, 2.311, 2.419], [0.725, 3.255, 6.196], [3.699, 4.054, 6.187], [0.965, 7.416, 3.616]]}}, "run_times": ["a learned potential's quench at 7 K/ps in LAMMPS, 4 melts to a run, 4 runs (400 to 402 atoms): 4,829 to 4,918 s each on 4 vCPUs (AMD EPYC).", "a learned potential's quench of 6 small cells in LAMMPS (81 atoms): 267 s on 4 vCPUs (Intel Xeon).", "r²SCAN relaxation, 6 runs (81 atoms): 34 to 247 s each on 16 vCPUs (Intel Xeon).", "r²SCAN single point, 6 runs (81 atoms): 13 to 62 s each on 16 vCPUs (Intel Xeon).", "HSE06 single point, 6 runs (81 atoms): 64 to 153 s each on 16 vCPUs (Intel Xeon)."]}